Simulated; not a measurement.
{"material": "P6₃/mmc K₃As(10-10) on P-6m2 InSe(0001)", "family": "junctions of semiconductors and insulators", "design": {"substrate": "InSe P-6m2", "film": "K3As", "fit": 1}, "method": "One abrupt interface between two stoichiometric slabs in vacuum, at 0 K, with the film strained to the substrate. Indices are on the axes of each space group's standard setting. Each crystal was relaxed beforehand in r²SCAN+rVV10 in VASP. The learned potential PET-MAD ranked its faces and endings, and with D3 chose the arrangement, and but for magnetic metals and some other magnets set the film's thinning and inner displacements and each slab's far face, which DFT holds as they are. r²SCAN+rVV10 in our DFT code (PAW, 480 eV, dipole correction) relaxed up to 6 Å on each side of the interface, and the same atoms of each slab alone, for up to three pairs of endings. The values are those of the pair with the highest work of separation less the cost of its two cuts, which is the potential's less what the bare slabs gain in DFT. Band edges are those of the unstrained bulk crystals in HSE06, plus any spin–orbit shift from r²SCAN in VASP, lined up by the atoms' potentials in each slab's middle, and followed to the interface along any field there.", "check_against_measurements": {"summary": "The valence offsets were compared with published measurements on 103 pairs, whatever face was measured, and the conduction offsets on 40, many of them derived from measured gaps. They were 0.91 and 0.93 eV off (root mean square). Half of the valence offsets were within 0.38 eV, but 19 missed by over 1 eV, and the worst by 3.9 eV. Sorted afterwards, those with a face that is said to be made neutral by a partly filled plane, or with a warning of a field, did no better than predicting no change, and those with a gap of over 6 eV were about 1.2 eV off. The work and the dipole are unchecked. About a fifth of the library was added after this comparison: most of its magnets, ordered alloys and semimetals, every crystal of over 24 atoms, and those with Pr, Nd or a noble gas.", "properties": {"valence offset": {"bar": "missed, with a mean error in a change of 0.92 eV, against a bar of 0.35 and 1.76 for predicting no change", "least_change_taken_as_resolved": "0.95 eV"}, "conduction offset": {"bar": "missed, with a mean error in a change of 0.70 eV, against a bar of 0.35 and 1.42 for predicting no change", "least_change_taken_as_resolved": "0.95 eV"}}}, "warnings": ["Nothing tests how far the two crystals would react in time, or whether this interface could be grown. Other faces, endings or oxygen contents can give very different values."], "caution": "Some of these results are doubtful; see the notes after them.", "substrate": {"formula": "InSe", "space_group": "P-6m2", "lattice_lengths_A": [4.026, 4.026, 16.891], "face": "(0001)", "cells_in_the_ending": 1, "outer_planes_before_relaxing": "Se, In at 1.3 Å", "on_the_relaxed_bare_face": "each element's outermost atom lies at a depth of 0.0 Å for Se and 1.3 Å for In", "hse06_gap_eV": 1.1, "r2scan_rvv10_gap_without_spin_orbit_coupling_eV": 0.79, "spin_orbit_coupling_included": true, "bare_ionisation_energy_eV": 5.66, "bare_electron_affinity_eV": 4.56}, "film": {"formula": "K3As", "space_group": "P6_3/mmc", "lattice_lengths_A": [5.755, 5.755, 10.17], "face": "(10-10)", "cells_in_the_ending": 1, "outer_planes_before_relaxing": "K, K₂As at 1.7 Å (the cut goes through a plane of K₂, and leaves it partly filled, with K)", "on_the_relaxed_bare_face": "each element's outermost atom lies at a depth of 0.0 Å for K and 1.7 Å for As", "note": "The lattice lengths are the unstrained crystal's, and the bare levels the strained film's.", "hse06_gap_eV": 0.73, "r2scan_rvv10_gap_without_spin_orbit_coupling_eV": 0.5, "spin_orbit_coupling_included": true, "bare_ionisation_energy_eV": 2.64, "bare_electron_affinity_eV": 1.91}, "fit": "2 cells of K₃As(10-10) on 9 of InSe(0001), with [1-21-3] along [11-20], in 126.3 Å² and 224 atoms; the film is strained by +4.9% and +2.9% in the plane and −2.2% along its normal", "values": {"valence_offset_eV": 0.84, "conduction_offset_eV": 0.46, "work_of_separation_J_per_m2": 0.31, "shortest_distance_across_A": 3.24, "interface_dipole_eV": -2.19, "alignment": "staggered (type II), with the lower conduction edge in InSe and the higher valence edge in K₃As"}, "standard_errors": {"valence_offset_eV": 0.2, "conduction_offset_eV": 0.2, "interface_dipole_eV": 0.2}, "definitions": {"valence_offset_eV": "The film's valence edge less the substrate's.", "conduction_offset_eV": "The film's conduction edge less the substrate's.", "work_of_separation_J_per_m2": "The energy to part the interface into two relaxed slabs, with the film still strained.", "shortest_distance_across_A": "The shortest distance between an atom of the substrate and one of the film.", "interface_dipole_eV": "How far joining raises the film's levels against the substrate's, from where a common vacuum level puts them.", "standard_errors": "Rough allowances for tied endings, a field in a slab, charge in r²SCAN's bands or a semimetal's gap on the k-mesh. They aren't statistical, and leave out the method's own error."}, "search": ["the learned potential PET-MAD, with D3's dispersion, relaxed 32 placings, and has a work of separation of 0.46 J/m² for this one", "InSe ends, before relaxing and in one cell of its face, in Se, In at 1.3 Å", "K₃As ends, before relaxing and in one cell of its face, in K, K₂As at 1.7 Å (the cut goes through a plane of K₂, and leaves it partly filled, with K)"], "other_endings": [], "bonding": "shortest distance across 3.24 Å (K–Se, the film's atom first); contacts within 1.17 times their covalent radii and 0.7 Å of both atoms' shortest: K–Se 11.1 per nm² at 3.24–3.78 Å, K–In 0.8 per nm² at 3.71 Å", "structure": {"cell_A": [[12.078, 0.0, 0.0], [-6.039, 10.46, 0.0], [0.0, 0.0, 71.68]], "symbols": "Se In In Se Se In In Se Se In In Se Se In In Se Se In In Se Se In In Se Se In In Se Se In In Se Se In In Se Se In In Se Se In In Se Se In In Se Se In In Se Se In In Se Se In In Se Se In In Se Se In In Se Se In In Se Se In In Se Se In In Se Se In In Se Se In In Se Se In In Se Se In In Se Se In In Se Se In In Se Se In In Se Se In In Se Se In In Se Se In In Se Se In In Se Se In In Se Se In In Se Se In In Se Se In In Se Se In In Se K K K As K K As K K K K As K K As K K K K As K K As K K K K As K K As K K K K As K K As K K K K As K K As K K K K As K K As K K K K As K K As K K K K As K K As K K K K As K K As K", "substrate_atoms": 144, "positions_from_the_learned_potential_A": [[0.0, 0.01, 7.2], [0.0, 2.33, 8.48], [0.0, 2.32, 11.26], [0.0, 0.0, 12.53], [2.01, 1.16, 15.65], [0.0, 0.0, 16.92], [0.0, 0.0, 19.71], [2.01, 1.16, 20.98], [0.0, 0.0, 24.1], [0.0, 2.32, 25.37], [0.0, 2.32, 28.16], [0.0, 0.0, 29.42], [2.01, 1.16, 32.54], [12.07, 0.0, 33.77], [-6.03, 10.44, 36.56], [2.06, 1.15, 37.89], [-2.01, 3.49, 7.2], [-2.01, 5.82, 8.48], [-2.01, 5.81, 11.26], [10.06, 3.49, 12.53], [0.0, 4.65, 15.65], [10.06, 3.49, 16.92], [10.06, 3.49, 19.71], [0.0, 4.65, 20.98], [10.06, 3.49, 24.1], [-2.01, 5.81, 25.37], [-2.01, 5.81, 28.16], [10.06, 3.49, 29.42], [0.0, 4.65, 32.54], [-2.01, 3.49, 33.81], [-1.99, 3.46, 36.63], [0.03, 4.65, 37.93], [-4.02, 6.98, 7.2], [-4.02, 9.3, 8.48], [-4.03, 9.3, 11.26], [8.05, 6.97, 12.53], [-2.01, 8.14, 15.65], [8.05, 6.97, 16.92], [8.05, 6.97, 19.71], [-2.01, 8.14, 20.98], [8.05, 6.97, 24.1], [-4.03, 9.3, 25.37], [-4.03, 9.3, 28.16], [8.05, 6.97, 29.42], [-2.01, 8.14, 32.54], [-4.03, 6.97, 33.8], [-4.02, 6.97, 36.62], [-1.97, 8.12, 37.92], [4.03, 0.01, 7.2], [4.03, 2.33, 8.48], [4.03, 2.32, 11.26], [4.03, -0.0, 12.53], [6.04, 1.16, 15.65], [4.03, -0.0, 16.92], [4.03, -0.0, 19.71], [6.04, 1.16, 20.98], [4.03, -0.0, 24.1], [4.03, 2.32, 25.37], [4.03, 2.32, 28.16], [4.03, -0.0, 29.42], [6.04, 1.16, 32.54], [-2.01, 10.46, 33.78], [-1.97, 10.44, 36.58], [6.07, 1.12, 37.96], [2.02, 3.49, 7.2], [2.02, 5.82, 8.48], [2.01, 5.81, 11.26], [2.01, 3.49, 12.53], [4.03, 4.65, 15.65], [2.01, 3.49, 16.92], [2.01, 3.49, 19.71], [4.03, 4.65, 20.98], [2.01, 3.49, 24.1], [2.01, 5.81, 25.37], [2.01, 5.81, 28.16], [2.01, 3.49, 29.42], [4.03, 4.65, 32.54], [2.01, 3.49, 33.78], [2.03, 3.49, 36.59], [4.02, 4.65, 37.97], [0.0, 6.98, 7.2], [0.0, 9.3, 8.48], [0.0, 9.3, 11.26], [0.0, 6.97, 12.53], [2.01, 8.14, 15.65], [0.0, 6.97, 16.92], [0.0, 6.97, 19.71], [2.01, 8.14, 20.98], [0.0, 6.97, 24.1], [0.0, 9.3, 25.37], [0.0, 9.3, 28.16], [0.0, 6.97, 29.42], [2.01, 8.14, 32.54], [0.01, 6.98, 33.8], [0.06, 6.98, 36.59], [2.02, 8.11, 38.0], [8.06, 0.01, 7.2], [8.06, 2.33, 8.48], [8.05, 2.32, 11.26], [8.05, -0.0, 12.53], [10.06, 1.16, 15.65], [8.05, -0.0, 16.92], [8.05, -0.0, 19.71], [10.06, 1.16, 20.98], [8.05, -0.0, 24.1], [8.05, 2.32, 25.37], [8.05, 2.32, 28.16], [8.05, -0.0, 29.42], [10.06, 1.16, 32.54], [2.01, 10.45, 33.8], [2.03, 10.39, 36.61], [10.07, 1.12, 37.92], [6.04, 3.49, 7.2], [6.04, 5.82, 8.48], [6.04, 5.81, 11.26], [6.04, 3.49, 12.53], [8.05, 4.65, 15.65], [6.04, 3.49, 16.92], [6.04, 3.49, 19.71], [8.05, 4.65, 20.98], [6.04, 3.49, 24.1], [6.04, 5.81, 25.37], [6.04, 5.81, 28.16], [6.04, 3.49, 29.42], [8.05, 4.65, 32.54], [6.04, 3.49, 33.79], [6.01, 3.44, 36.62], [8.02, 4.61, 37.95], [4.03, 6.98, 7.2], [4.03, 9.3, 8.48], [4.03, 9.3, 11.26], [4.03, 6.97, 12.53], [6.04, 8.14, 15.65], [4.03, 6.97, 16.92], [4.03, 6.97, 19.71], [6.04, 8.14, 20.98], [4.03, 6.97, 24.1], [4.03, 9.3, 25.37], [4.03, 9.3, 28.16], [4.03, 6.97, 29.42], [6.04, 8.14, 32.54], [4.02, 6.97, 33.8], [4.0, 6.98, 36.61], [6.03, 8.12, 37.93], [0.61, 10.45, 64.48], [8.03, 4.26, 62.85], [-0.79, 6.17, 62.85], [5.13, 2.61, 62.75], [8.18, 0.87, 61.14], [-0.93, 9.55, 61.13], [-0.9, 2.59, 61.2], [2.11, 7.82, 59.51], [-5.44, 10.43, 59.55], [9.64, 1.68, 57.92], [0.63, 3.49, 57.92], [0.6, 10.44, 58.01], [3.65, 8.72, 56.31], [0.58, 6.92, 56.3], [-5.43, 10.44, 56.22], [0.6, 10.43, 54.72], [-0.91, 2.59, 54.64], [8.13, 4.3, 53.05], [-0.88, 6.1, 53.05], [5.13, 2.59, 53.13], [8.18, 0.87, 51.43], [-0.93, 9.53, 51.43], [-0.9, 2.59, 51.34], [2.11, 7.82, 49.84], [-5.44, 10.43, 49.76], [9.64, 1.68, 48.17], [0.63, 3.49, 48.17], [0.6, 10.44, 48.26], [3.65, 8.72, 46.56], [0.58, 6.92, 46.55], [-5.43, 10.44, 46.47], [0.6, 10.43, 44.59], [-0.99, 2.56, 44.9], [8.09, 4.45, 43.31], [-0.77, 6.16, 43.34], [5.2, 2.6, 43.1], [8.12, 1.71, 40.8], [-1.46, 10.05, 40.85], [-0.96, 2.88, 41.75], [0.16, 0.1, 40.25], [3.63, 5.22, 64.48], [5.01, 9.49, 62.85], [2.23, 0.94, 62.85], [2.11, 7.84, 62.75], [5.16, 6.1, 61.14], [2.09, 4.32, 61.13], [-3.92, 7.82, 61.2], [5.13, 2.59, 59.51], [-2.42, 5.2, 59.55], [6.62, 6.91, 57.92], [-2.39, 8.72, 57.92], [3.62, 5.21, 58.01], [6.67, 3.49, 56.31], [3.6, 1.69, 56.3], [-2.41, 5.21, 56.22], [3.62, 5.2, 54.72], [-3.93, 7.82, 54.64], [5.11, 9.53, 53.05], [2.13, 0.87, 53.05], [2.11, 7.82, 53.13], [5.16, 6.1, 51.43], [2.09, 4.3, 51.43], [-3.92, 7.82, 51.34], [5.13, 2.59, 49.84], [-2.42, 5.2, 49.76], [6.62, 6.91, 48.17], [-2.39, 8.72, 48.17], [3.62, 5.21, 48.26], [6.67, 3.49, 46.56], [3.6, 1.69, 46.55], [-2.41, 5.21, 46.47], [3.68, 5.12, 44.67], [-3.89, 7.91, 44.91], [4.94, 9.33, 43.25], [2.1, 1.02, 43.25], [2.09, 7.7, 43.53], [5.67, 6.04, 40.72], [1.95, 4.32, 40.96], [-4.01, 8.05, 41.76], [-2.09, 5.76, 40.2]], "relaxed_positions_A": [[0.0, 0.01, 7.2], [0.0, 2.33, 8.48], [0.0, 2.32, 11.26], [0.0, 0.0, 12.53], [2.01, 1.16, 15.65], [0.0, 0.0, 16.92], [0.0, 0.0, 19.71], [2.01, 1.16, 20.98], [0.0, 0.0, 24.1], [0.0, 2.32, 25.37], [0.0, 2.32, 28.16], [0.0, 0.0, 29.42], [2.01, 1.16, 32.54], [12.08, -0.0, 33.77], [-6.03, 10.43, 36.55], [2.06, 1.16, 37.82], [-2.01, 3.49, 7.2], [-2.01, 5.82, 8.48], [-2.01, 5.81, 11.26], [10.06, 3.49, 12.53], [0.0, 4.65, 15.65], [10.06, 3.49, 16.92], [10.06, 3.49, 19.71], [0.0, 4.65, 20.98], [10.06, 3.49, 24.1], [-2.01, 5.81, 25.37], [-2.01, 5.81, 28.16], [10.06, 3.49, 29.42], [0.0, 4.65, 32.54], [-2.01, 3.49, 33.81], [-1.98, 3.47, 36.62], [0.03, 4.64, 37.92], [-4.02, 6.98, 7.2], [-4.02, 9.3, 8.48], [-4.03, 9.3, 11.26], [8.05, 6.97, 12.53], [-2.01, 8.14, 15.65], [8.05, 6.97, 16.92], [8.05, 6.97, 19.71], [-2.01, 8.14, 20.98], [8.05, 6.97, 24.1], [-4.03, 9.3, 25.37], [-4.03, 9.3, 28.16], [8.05, 6.97, 29.42], [-2.01, 8.14, 32.54], [-4.02, 6.98, 33.81], [-4.02, 6.97, 36.62], [-1.98, 8.13, 37.89], [4.03, 0.01, 7.2], [4.03, 2.33, 8.48], [4.03, 2.32, 11.26], [4.03, 0.0, 12.53], [6.04, 1.16, 15.65], [4.03, 0.0, 16.92], [4.03, 0.0, 19.71], [6.04, 1.16, 20.98], [4.03, 0.0, 24.1], [4.03, 2.32, 25.37], [4.03, 2.32, 28.16], [4.03, 0.0, 29.42], [6.04, 1.16, 32.54], [-2.01, 10.46, 33.78], [-1.95, 10.43, 36.56], [6.07, 1.12, 37.92], [2.02, 3.49, 7.2], [2.02, 5.82, 8.48], [2.01, 5.81, 11.26], [2.01, 3.49, 12.53], [4.03, 4.65, 15.65], [2.01, 3.49, 16.92], [2.01, 3.49, 19.71], [4.03, 4.65, 20.98], [2.01, 3.49, 24.1], [2.01, 5.81, 25.37], [2.01, 5.81, 28.16], [2.01, 3.49, 29.42], [4.03, 4.65, 32.54], [2.01, 3.49, 33.79], [2.03, 3.51, 36.58], [4.02, 4.67, 37.93], [0.0, 6.98, 7.2], [0.0, 9.3, 8.48], [0.0, 9.3, 11.26], [0.0, 6.97, 12.53], [2.01, 8.14, 15.65], [0.0, 6.97, 16.92], [0.0, 6.97, 19.71], [2.01, 8.14, 20.98], [0.0, 6.97, 24.1], [0.0, 9.3, 25.37], [0.0, 9.3, 28.16], [0.0, 6.97, 29.42], [2.01, 8.14, 32.54], [0.01, 6.98, 33.8], [0.06, 6.97, 36.58], [2.02, 8.12, 37.95], [8.06, 0.01, 7.2], [8.06, 2.33, 8.48], [8.05, 2.32, 11.26], [8.05, 0.0, 12.53], [10.06, 1.16, 15.65], [8.05, 0.0, 16.92], [8.05, 0.0, 19.71], [10.06, 1.16, 20.98], [8.05, 0.0, 24.1], [8.05, 2.32, 25.37], [8.05, 2.32, 28.16], [8.05, 0.0, 29.42], [10.06, 1.16, 32.54], [2.01, 10.45, 33.8], [2.04, 10.39, 36.59], [10.08, 1.14, 37.89], [6.04, 3.49, 7.2], [6.04, 5.82, 8.48], [6.04, 5.81, 11.26], [6.04, 3.49, 12.53], [8.05, 4.65, 15.65], [6.04, 3.49, 16.92], [6.04, 3.49, 19.71], [8.05, 4.65, 20.98], [6.04, 3.49, 24.1], [6.04, 5.81, 25.37], [6.04, 5.81, 28.16], [6.04, 3.49, 29.42], [8.05, 4.65, 32.54], [6.04, 3.48, 33.8], [5.99, 3.44, 36.6], [8.02, 4.61, 37.87], [4.03, 6.98, 7.2], [4.03, 9.3, 8.48], [4.03, 9.3, 11.26], [4.03, 6.97, 12.53], [6.04, 8.14, 15.65], [4.03, 6.97, 16.92], [4.03, 6.97, 19.71], [6.04, 8.14, 20.98], [4.03, 6.97, 24.1], [4.03, 9.3, 25.37], [4.03, 9.3, 28.16], [4.03, 6.97, 29.42], [6.04, 8.14, 32.54], [4.02, 6.97, 33.8], [4.02, 7.0, 36.6], [6.05, 8.12, 37.92], [0.63, 10.45, 64.41], [8.04, 4.26, 62.79], [-0.77, 6.17, 62.78], [5.14, 2.61, 62.69], [8.19, 0.87, 61.07], [-0.92, 9.55, 61.07], [-0.89, 2.59, 61.13], [2.12, 7.82, 59.44], [-5.43, 10.43, 59.49], [9.65, 1.68, 57.86], [0.64, 3.49, 57.86], [0.62, 10.44, 57.95], [3.66, 8.72, 56.24], [0.59, 6.92, 56.24], [-5.42, 10.44, 56.15], [0.61, 10.43, 54.65], [-0.9, 2.58, 54.57], [8.14, 4.3, 52.98], [-0.87, 6.1, 52.98], [5.14, 2.59, 53.07], [8.19, 0.87, 51.37], [-0.92, 9.53, 51.36], [-0.89, 2.59, 51.28], [2.12, 7.82, 49.78], [-5.43, 10.43, 49.7], [9.65, 1.68, 48.11], [0.64, 3.49, 48.11], [0.62, 10.44, 48.19], [3.66, 8.72, 46.49], [0.59, 6.92, 46.49], [-5.42, 10.44, 46.4], [0.63, 10.43, 44.59], [-1.0, 2.55, 44.87], [8.12, 4.45, 43.31], [-0.78, 6.16, 43.34], [5.2, 2.6, 43.06], [8.09, 1.66, 40.87], [-1.42, 10.07, 40.91], [-0.98, 2.93, 41.72], [0.17, 0.14, 40.25], [3.64, 5.22, 64.41], [5.02, 9.49, 62.79], [2.24, 0.94, 62.78], [2.12, 7.84, 62.69], [5.17, 6.1, 61.07], [2.1, 4.32, 61.07], [-3.91, 7.82, 61.13], [5.14, 2.59, 59.44], [-2.41, 5.2, 59.49], [6.63, 6.91, 57.86], [-2.38, 8.72, 57.86], [3.63, 5.21, 57.95], [6.68, 3.49, 56.24], [3.61, 1.69, 56.24], [-2.4, 5.21, 56.15], [3.63, 5.2, 54.65], [-3.92, 7.81, 54.57], [5.12, 9.53, 52.98], [2.15, 0.87, 52.98], [2.13, 7.82, 53.07], [5.17, 6.1, 51.37], [2.1, 4.3, 51.36], [-3.91, 7.82, 51.28], [5.14, 2.59, 49.78], [-2.41, 5.2, 49.7], [6.63, 6.91, 48.11], [-2.38, 8.72, 48.11], [3.63, 5.21, 48.19], [6.68, 3.49, 46.49], [3.61, 1.69, 46.49], [-2.4, 5.21, 46.4], [3.71, 5.13, 44.71], [-3.85, 7.92, 44.89], [5.01, 9.34, 43.26], [2.09, 1.02, 43.27], [2.15, 7.67, 43.42], [5.56, 6.01, 40.88], [1.99, 4.41, 41.1], [-4.04, 8.08, 41.73], [-2.13, 5.76, 40.2]], "largest_force_eV_per_A": 0.021}, "notes_on_the_results": {"warnings": ["K₃As's bare levels, and so the dipole, are those of its partly filled plane, and may be far from a real surface's. So may the line-up, where the crystals hardly bond.", "In r²SCAN's narrower gaps the two crystals' bands overlap, so charge that passes between them may make the offsets too small."]}, "run_times": ["structure search with the learned potential PET-MAD and D3 (224 atoms): 349 s on 16 vCPUs (AMD EPYC).", "r²SCAN+rVV10 potentials and edges of a bulk crystal in our DFT code, 2 runs (8 atoms): 5 to 7 s each on 16 vCPUs (AMD EPYC).", "HSE06 band edges of a bulk crystal in our DFT code, 2 runs (8 atoms): 9 to 10 s each on 16 vCPUs (AMD EPYC).", "r²SCAN+rVV10 relaxation of a slab in our DFT code (224 atoms): 1,304 s on 60 vCPUs (Intel Xeon).", "r²SCAN+rVV10 single point of a slab in our DFT code (224 atoms): 357 s on 60 vCPUs (Intel Xeon).", "r²SCAN+rVV10 relaxation of a slab in our DFT code, 2 runs (80 to 144 atoms): 45 to 162 s each on 16 vCPUs (AMD EPYC).", "r²SCAN+rVV10 single point of a slab in our DFT code, 2 runs (80 to 144 atoms): 38 to 170 s each on 16 vCPUs (AMD EPYC, Intel Xeon).", "r²SCAN+rVV10 relaxation of a slab in our DFT code, with no result as it stopped with an error, 2 runs: 575 to 655 s each on 16 vCPUs (AMD EPYC, Intel Xeon).", "r²SCAN+rVV10 single point of a slab in our DFT code, with no result as it stopped with an error, 2 runs: 580 to 870 s each on 16 vCPUs (AMD EPYC, Intel Xeon)."]}